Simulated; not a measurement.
{"material": "amorphous Sb₂₃Ge₁₀Si₁₀Te₅₇", "family": "chalcogenide glasses", "design": {"Ge": 10, "As": 0, "Sb": 23, "Si": 10, "Ga": 0, "chalcogens": {"Te": 100}}, "nominal_atomic_percent": {"Sb": 23, "Ge": 10, "Si": 10, "Te": 57.0}, "method": "One small cell of this glass, which a learned potential quenched from the melt. r²SCAN-D3 in the DFT code relaxed the atoms without spin, in a cell whose volume the potential had set, and HSE06 was run on the result. A gap lies between a cell's highest filled and lowest empty levels at Γ. The gap without tail states leaves about four orbitals per hundred atoms out of each band. The formation energy is from the elements' crystals, with no correction. The quench is many orders of magnitude faster than any real melt's, and the glass has no hydrogen or pores, so a deposited film may be denser or lighter. This composition may crystallise or unmix when it is really melted. In tests r²SCAN-D3 lowered the potential's resting cells by 20 to 75 meV/atom, so the potential's structures are approximate.", "check_against_measurements": "None of these values has been checked against measurements.", "atoms_in_the_cell": {"Ge": 8, "Sb": 18, "Si": 8, "Te": 45}, "shows_crystalline_order": false, "formation_energy_ev_per_atom": 0.022, "r2scan_gap_ev": 0.552, "r2scan_gap_without_tail_states_ev": 1.116, "hse06_gap_ev": 0.79, "hse06_gap_without_tail_states_ev": 1.426, "relaxation": {"converged": true, "steps": 11, "energy_change_ev": -1.862, "largest_force_left_ev_per_angstrom": 0.049}, "structure_from_the_learned_potential": {"cubic_cell_side_angstrom": 13.961, "positions_angstrom": {"Ge": [[12.905, 13.557, 13.041], [13.312, 5.376, 13.118], [2.824, 13.222, 0.61], [2.314, 5.247, 1.994], [12.395, 4.455, 3.162], [13.033, 7.237, 8.54], [9.287, 4.368, 0.801], [2.242, 8.914, 7.976]], "Sb": [[4.861, 1.032, 0.659], [1.399, 10.262, 13.142], [12.668, 8.904, 4.992], [8.228, 13.529, 11.144], [13.257, 11.11, 1.016], [3.999, 12.761, 4.07], [1.619, 6.4, 11.798], [7.471, 6.98, 12.346], [1.159, 12.57, 4.603], [3.413, 1.21, 9.353], [5.676, 5.061, 13.685], [5.064, 13.15, 6.698], [11.128, 10.808, 10.173], [5.701, 10.27, 6.792], [4.601, 6.028, 6.157], [11.49, 8.691, 13.957], [10.129, 10.318, 5.582], [6.096, 10.83, 13.111]], "Si": [[9.891, 5.344, 8.676], [12.112, 3.979, 6.852], [2.388, 3.896, 11.975], [7.292, 7.572, 4.502], [8.785, 13.286, 7.56], [9.67, 8.854, 1.923], [11.425, 3.111, 1.275], [8.5, 1.229, 1.323]], "Te": [[3.424, 10.681, 9.535], [0.649, 13.798, 2.092], [5.417, 13.322, 11.556], [11.823, 13.538, 10.589], [3.32, 9.17, 5.596], [13.698, 6.332, 1.647], [7.93, 3.146, 2.841], [5.561, 6.034, 3.485], [8.324, 1.379, 8.999], [4.193, 1.511, 3.366], [5.502, 8.708, 11.238], [3.876, 10.808, 1.05], [10.886, 0.73, 2.045], [13.428, 5.979, 5.998], [9.627, 4.2, 6.409], [2.068, 12.814, 8.237], [6.692, 9.992, 4.086], [0.813, 10.008, 3.237], [12.054, 4.17, 9.406], [9.685, 7.017, 3.702], [1.581, 12.984, 12.217], [7.964, 4.815, 10.14], [5.793, 3.526, 6.902], [2.373, 6.46, 8.861], [10.32, 7.811, 8.449], [4.8, 3.87, 11.265], [13.49, 9.3, 11.104], [8.389, 2.397, 13.041], [2.168, 3.01, 0.378], [3.508, 6.925, 0.068], [13.729, 9.831, 7.469], [7.026, 13.173, 1.471], [7.29, 8.579, 1.005], [10.194, 11.176, 2.87], [8.043, 11.355, 9.026], [7.55, 13.721, 5.415], [13.176, 1.844, 6.023], [3.291, 2.427, 6.765], [0.575, 3.029, 3.894], [12.748, 2.744, 13.115], [1.083, 2.45, 10.352], [7.044, 7.255, 7.028], [9.724, 10.44, 12.586], [11.121, 12.735, 6.705], [10.896, 6.247, 12.516]]}}, "structure_relaxed_by_dft": {"cubic_cell_side_angstrom": 13.961, "positions_angstrom": {"Ge": [[12.765, 13.89, 13.244], [13.453, 5.444, 13.348], [3.196, 13.303, 0.368], [2.439, 5.223, 2.093], [12.142, 4.31, 3.301], [13.055, 6.963, 8.865], [9.059, 4.414, 0.784], [2.309, 8.853, 7.915]], "Sb": [[5.095, 1.221, 0.719], [1.58, 10.474, 12.867], [12.813, 8.666, 4.98], [8.163, 13.608, 11.117], [13.555, 11.36, 0.899], [4.116, 12.802, 4.104], [1.612, 6.393, 11.836], [7.551, 6.915, 12.204], [1.283, 12.813, 4.647], [3.214, 1.121, 8.987], [5.732, 5.018, 13.535], [5.203, 13.153, 6.72], [11.189, 11.148, 10.309], [5.708, 10.251, 6.907], [4.476, 5.812, 6.16], [11.53, 8.758, 0.103], [10.257, 10.085, 5.529], [6.359, 10.884, 12.962]], "Si": [[9.786, 5.419, 8.692], [12.038, 3.986, 6.949], [2.39, 3.884, 12.006], [7.15, 7.516, 4.407], [8.874, 13.135, 7.538], [9.546, 8.79, 1.835], [11.185, 3.226, 1.295], [8.497, 1.203, 1.191]], "Te": [[3.356, 10.81, 9.386], [0.999, 13.717, 1.894], [5.335, 13.331, 11.474], [11.738, 13.884, 10.763], [3.462, 9.105, 5.596], [13.682, 6.156, 1.96], [7.837, 3.004, 2.78], [5.553, 5.889, 3.374], [8.51, 1.296, 8.86], [4.197, 1.551, 3.4], [5.68, 8.781, 11.131], [4.067, 10.858, 0.821], [10.92, 0.697, 1.782], [13.558, 5.882, 6.374], [9.583, 4.314, 6.39], [1.602, 12.76, 8.396], [6.703, 9.976, 4.186], [0.791, 10.264, 3.422], [11.831, 4.084, 9.481], [9.6, 6.999, 3.645], [1.707, 13.246, 12.109], [7.707, 4.974, 9.984], [5.262, 3.146, 6.877], [2.921, 6.575, 8.93], [10.449, 7.849, 8.61], [4.735, 3.777, 11.194], [13.521, 9.699, 11.01], [8.281, 2.371, 12.931], [2.261, 3.043, 0.46], [3.448, 6.872, 0.049], [13.715, 9.517, 7.6], [7.018, 13.147, 1.456], [7.19, 8.581, 0.992], [10.217, 11.044, 2.83], [7.996, 11.356, 9.089], [7.671, 13.474, 5.381], [13.081, 1.806, 6.194], [2.543, 2.489, 6.637], [0.266, 2.727, 3.835], [12.519, 2.894, 13.096], [1.075, 2.395, 10.483], [6.927, 6.999, 6.886], [9.972, 10.783, 12.893], [11.236, 12.444, 6.789], [11.14, 6.396, 12.573]]}}, "run_times": ["a learned potential's quench at 0.5 K/ps in LAMMPS, 4 melts to a run, 4 runs (400 atoms): 5,565 to 5,622 s each on 4 vCPUs (AMD EPYC).", "a learned potential's quench of 6 small cells in LAMMPS (79 atoms): 208 s on 4 vCPUs (AMD EPYC).", "r²SCAN-D3 relaxation, 6 runs (79 atoms): 195 to 694 s each on 16 vCPUs (Intel Xeon).", "r²SCAN-D3 single point, 6 runs (79 atoms): 11 to 30 s each on 16 vCPUs (Intel Xeon).", "HSE06 single point, 6 runs (79 atoms): 41 to 89 s each on 16 vCPUs (Intel Xeon)."]}